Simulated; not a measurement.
{"property": "cleavage with guests", "host": "AlN", "host_structure": "wurtzite", "plane": "(1 0 -1 0)", "guest": "Sc on Al sites", "coverage": "1.62 per nm², which is 1 in 4 of the plane's own cells", "series": ["The cleavage of wurtzite AlN on (1 0 -1 0), with guests on Al sites, 1 in 4 cells", "The cleavage of wurtzite AlN on (1 0 -1 0), with Sc on Al sites"], "definition": "The guests lie in an ordered sheet at the cut. The work of separation is the energy to part the crystal at a cut, per unit area, and so is the sum of the two new faces' energies. The rigid one moves the two sides apart with no atom relaxed, and the traction is its slope with the opening. The relaxed work's change for each guest is the guest's energy on the new face less that in the crystal, which is the segregation energy in Rice and Wang's theory of embrittlement. A negative one weakens the crystal. The number of guests is fixed, as in a fast fracture, and every cell is neutral. The relaxed work takes them from their lowest form in the crystal to their lowest on a face, and the rigid one parts the crystal as it has relaxed around them. The rigid values are those of one cut. The cut one layer further along, or one that leaves the guests on the other half, can be weaker. Other defects of the same atoms in the crystal, such as an interstitial guest beside a vacancy, weren't searched, and may be lower. The z axis is the plane's normal, so a slab's upper face is (1 0 -1 0).", "method": "r²SCAN in VASP 6.6.1 (a patched build), on 64 sites that are 10.8 Å thick, in a cell of 7.96 × 7.96 Å at 77°, with about 12.5 Å of vacuum once they're apart. The learned potential PET-MAD ranked the plane's cuts, of which r²SCAN's lowest was taken, and searched the clean faces for a reconstruction in this cell. It then relaxed the guest from the faces' outermost Al sites, and from each sort of Al site in the crystal, in 58 relaxations. r²SCAN relaxed the lowest forms, and every value and structure here is DFT's. In the crystal the plane's lattice and the cell's lean were held, and its height relaxed on the coarser mesh, so the traction at no opening isn't quite zero. Moments were tried with the guest in the crystal and on a face. Proposed forms in which a layer peels off were left out, since in a metastable crystal they begin another phase. So were clean faces on which the search's heat or hard shakes had put an atom on another element's site, or sunk one metal below another, which takes diffusion. The slab's middle, with 16 of its atoms, was held as in the crystal. The rest was relaxed on 8 k-points, and the energy is on 25 k-points, with Gaussian smearing of 0.1 eV and, where its faces differ, a dipole correction. A relaxation had that only if the slab has a gap and its two vacuum levels differ by over 1 eV. The closed cell has the same points in the plane, and its cut was opened by lengthening its third vector, with fewer points along that as it opens. All values are from plane waves to 600 eV and the PAW datasets Al, N_GW_new and Sc_sv_GW. Stresses were corrected for the basis's Pulay stress. Moments, parallel on each face, were tried on the atoms that lose bonds, in the rigid cut and in any low slab with a gap under 0.6 eV. A magnetic state is given if it's over 4 meV lower, so where moments are just setting in, a traction can be too high by a few per cent of the peak. PBEsol and r²SCAN+rVV10 repeated the key energies, and the traction at r²SCAN's peak, as single points on its structures, strained to their own lattices, but for r²SCAN+rVV10, which is on r²SCAN's. HSE06 repeated the relaxed work on the unstrained structures and 4 k-points, with r²SCAN's change to the finer mesh added. The other functionals had the starting moments of r²SCAN's magnetic states, and tried no others. Bader's charges are from critic2. Neighbours are listed out to 2.30 Å, or to 1.22 times the nearest one's distance if that is more, and gaps are those on the k-mesh. There is no spin–orbit coupling, zero-point motion or temperature.", "known_errors": "Values of this sort haven't been checked against measurements. In a few tests, a finer k-mesh, a thicker slab or single points in a second code, our DFT code, moved a guest's change in the relaxed work by about 0.01 eV, or under 1% of its cell's work. A harder search of 9 random cases moved none by over 0.01 eV. Those forms are included, but a face, or a guest on a site, may have a lower one too. The changes in the rigid work and the traction depend far more on the guest's form, and on how it lies to the cut: with N in AlN, two equally low forms give the first as 0.0 and −1.0 eV. ", "doubts": ["Some of these results are doubtful; see the notes after them."], "change_in_the_relaxed_work_eV_per_guest": {"r2SCAN": -1.05, "PBEsol": -1.1, "r2SCAN+rVV10": -1.07, "HSE06": -0.98}, "agreement_on_that_change": "The methods agree on the sign. They span 0.12 eV, or 11% of their mean size.", "change_in_the_relaxed_work_percent": {"r2SCAN": -5.6, "PBEsol": -6.0, "r2SCAN+rVV10": -5.3, "HSE06": -5.4}, "change_in_the_rigid_work_eV_per_guest": {"r2SCAN": -0.92, "PBEsol": -0.81, "r2SCAN+rVV10": -0.91}, "change_in_the_peak_traction_percent": {"r2SCAN": -4.7, "PBEsol": -4.2, "r2SCAN+rVV10": -4.5}, "agreement_on_the_traction's_change": "The methods agree on the sign. They span 0.5 percentage points, or 11% of their mean size.", "relaxed_work_of_separation_J_per_m2": {"with_guests": {"r2SCAN": 4.57, "PBEsol": 4.41, "r2SCAN+rVV10": 4.96, "HSE06": 4.42}, "clean": {"r2SCAN": 4.84, "PBEsol": 4.69, "r2SCAN+rVV10": 5.24, "HSE06": 4.67}}, "peak_traction_GPa": {"with_guests": {"r2SCAN": 42.5, "PBEsol": 40.3, "r2SCAN+rVV10": 43.3}, "clean": {"r2SCAN": 44.5, "PBEsol": 42.1, "r2SCAN+rVV10": 45.3}}, "cut": {"bonds_broken_in_the_cell": "8 Al–N of 1.89 Å", "outermost_atoms": "4 Al + 4 N on both faces", "gap_between_its_atomic_planes_ang": 1.79}, "perfect_crystal_r2SCAN": {"space_group": "P6_3mc (186)", "conventional_cell_to_which_the_indices_refer": {"a_ang": 3.105, "c_ang": 4.975, "gamma": 120.0}, "gap_eV": 4.93, "atoms": [{"element": "Al", "neighbours_ang": "3 N at 1.887, 1 N at 1.899", "bader_charge_e": 2.41}, {"element": "N", "neighbours_ang": "3 Al at 1.887, 1 Al at 1.899", "bader_charge_e": -2.41}]}, "guest_in_the_crystal_r2SCAN": {"distance_from_the_cut's_middle_ang": 0.9, "neighbours_ang": "3 N at 2.040, 1 N at 2.073", "bader_charge_e": 1.87, "expansion_along_the_normal_ang": 0.07, "gap_eV": 4.92, "starts_on_the_coarser_mesh": [{"start": "one of the search's", "ended": "as the one given"}, {"start": "a shake of the best", "energy_eV": 0.0}], "structure": {"cell_ang": [[6.21, -4.975, 0.0], [6.21, 4.975, 0.0], [0.0, 0.0, 10.825]], "atoms_ang": ["Al 0.000 -0.017 0.912", "N 0.000 -1.918 0.906", "Al 1.558 -2.474 1.812", "N 1.567 -4.365 1.819", "Al 1.551 0.014 3.611", "N 1.548 -1.884 3.603", "Al 3.091 -2.477 4.510", "N 3.107 -4.374 4.512", "Al 3.103 0.010 6.305", "N 3.086 -1.885 6.289", "Al 4.628 -2.475 7.187", "N 4.655 -4.380 7.220", "Al 4.624 0.037 8.995", "N 4.523 -1.836 8.935", "N 6.210 -4.479 9.929", "Al 3.103 0.015 0.903", "N 3.109 -1.888 0.899", "Al 4.645 -2.475 1.848", "N 4.660 -4.379 1.811", "Al 4.653 0.011 3.614", "N 4.643 -1.887 3.635", "Al 6.210 -2.472 4.517", "N 6.210 -4.372 4.514", "Al 6.210 0.011 6.311", "N 6.210 -1.892 6.318", "Al 7.791 -2.475 7.187", "N 7.764 -4.380 7.220", "Al 7.795 0.037 8.995", "N 7.896 -1.836 8.935", "Al 9.343 -2.475 9.918", "N 9.300 -4.370 9.931", "Al 6.210 0.037 0.948", "N 6.210 -1.838 1.065", "Al 7.774 -2.475 1.848", "N 7.759 -4.379 1.811", "Al 7.766 0.011 3.614", "N 7.776 -1.887 3.635", "Al 9.328 -2.477 4.510", "N 9.313 -4.374 4.512", "Al 9.316 0.010 6.305", "N 9.334 -1.885 6.289", "Al 10.872 -2.473 7.204", "N 10.866 -4.366 7.200", "Al 10.865 -0.020 9.015", "N 10.887 -1.920 9.010", "Al 12.419 -2.496 9.927", "N 12.419 -4.434 9.930", "Al 9.316 0.015 0.903", "N 9.310 -1.888 0.899", "Al 10.861 -2.474 1.812", "N 10.852 -4.365 1.819", "Al 10.868 0.014 3.611", "N 10.871 -1.884 3.603", "Al 12.419 -2.475 4.507", "N 12.419 -4.377 4.511", "Al 12.419 0.016 6.311", "N 12.419 -1.882 6.302", "Al 13.967 -2.473 7.204", "N 13.973 -4.366 7.200", "Al 13.974 -0.020 9.015", "N 13.952 -1.920 9.010", "Al 15.496 -2.475 9.918", "N 15.539 -4.370 9.931", "Sc 6.210 -2.406 9.929"]}}, "guest_on_a_face_r2SCAN": {"face": "upper", "height_over_the_host's_outermost_atom_ang": 0.27, "neighbours_ang": "1 N at 1.930, 2 N at 2.061", "bader_charge_e": 1.86, "slab_gap_eV": 3.01, "ionisation_energy_of_the_highest_filled_level_which_may_be_a_surface_state_eV": {"upper_face": 4.98, "lower_face": 5.96}, "starts_on_the_coarser_mesh": [{"start": "one of the search's", "ended": "as the one given"}, {"start": "a shake of the best", "energy_eV": 0.0}], "structure": {"cell_ang": [[6.21, -4.975, 0.0], [6.21, 4.975, 0.0], [0.0, 0.0, 21.5]], "atoms_ang": ["Al 0.000 0.865 6.568", "N 0.000 -2.383 6.312", "Al 1.552 -1.792 7.029", "N 1.552 -4.875 7.105", "Al 1.552 -0.028 9.018", "N 1.552 -1.898 8.987", "Al 3.104 -2.476 9.835", "N 3.104 -4.375 9.835", "Al 3.104 0.011 11.628", "N 3.104 -1.887 11.628", "Al 4.670 -2.496 12.504", "N 4.659 -4.388 12.513", "Al 4.627 0.014 14.356", "N 4.595 -1.861 14.296", "N 6.209 -4.310 15.185", "Al 3.104 0.865 6.568", "N 3.104 -2.383 6.312", "Al 4.657 -1.792 7.029", "N 4.657 -4.875 7.105", "Al 4.657 -0.029 9.018", "N 4.657 -1.899 8.986", "Al 6.209 -2.476 9.835", "N 6.209 -4.375 9.835", "Al 6.209 0.011 11.628", "N 6.209 -1.887 11.628", "Al 7.749 -2.496 12.504", "N 7.760 -4.388 12.513", "Al 7.791 0.014 14.356", "N 7.823 -1.861 14.296", "Al 9.348 -2.616 14.907", "N 9.308 -4.359 15.164", "Al 6.209 0.865 6.568", "N 6.209 -2.383 6.312", "Al 7.762 -1.792 7.029", "N 7.762 -4.875 7.105", "Al 7.762 -0.029 9.018", "N 7.762 -1.899 8.986", "Al 9.314 -2.476 9.835", "N 9.314 -4.375 9.835", "Al 9.314 0.011 11.628", "N 9.314 -1.887 11.628", "Al 10.868 -2.479 12.471", "N 10.867 -4.369 12.506", "Al 10.890 0.053 14.390", "N 10.904 -1.871 14.323", "Al 12.419 -2.678 14.945", "N 12.419 -4.448 15.170", "Al 9.314 0.865 6.568", "N 9.314 -2.383 6.312", "Al 10.867 -1.792 7.029", "N 10.867 -4.875 7.105", "Al 10.867 -0.028 9.018", "N 10.867 -1.898 8.987", "Al 12.419 -2.476 9.835", "N 12.419 -4.375 9.835", "Al 12.419 0.011 11.628", "N 12.419 -1.887 11.628", "Al 13.970 -2.479 12.471", "N 13.971 -4.369 12.506", "Al 13.948 0.053 14.390", "N 13.934 -1.871 14.323", "Al 15.490 -2.616 14.907", "N 15.530 -4.359 15.164", "Sc 6.209 -2.400 15.458"]}}, "clean_slab_r2SCAN": {"slab_gap_eV": 3.51, "ionisation_energy_of_the_highest_filled_level_which_may_be_a_surface_state_eV": 5.92, "largest_move_from_the_crystal's_sites_ang": 0.91}, "rigid_opening_with_guests_r2SCAN": {"columns": ["opening_ang", "energy_J_per_m2", "traction_GPa", "gap_eV"], "rows": ["0 | 0.0 | 0.02 | 4.92", "0.25 | 0.553 | 36.4 | 4.62", "0.45 | 1.361 | 42.5 | 4.31", "0.65 | 2.197 | 40.3 | 3.94", "0.9 | 3.122 | 33.4 | 3.35", "1.4 | 4.416 | 18.9 | 2.42", "2.2 | 5.332 | 6.18 | 1.75", "apart | 5.767 | – | 1.56"]}, "rigid_opening_clean_r2SCAN": {"columns": ["opening_ang", "energy_J_per_m2", "traction_GPa", "gap_eV"], "rows": ["0 | 0.0 | 0.0 | 4.93", "0.25 | 0.578 | 38.1 | 4.64", "0.45 | 1.426 | 44.5 | 4.35", "0.65 | 2.302 | 42.3 | 4.01", "0.9 | 3.273 | 35.0 | 3.47", "1.4 | 4.626 | 19.7 | 2.49", "2.2 | 5.569 | 6.28 | 1.83", "apart | 6.005 | – | 1.73"]}, "notes_on_the_results": {"doubts": ["The clean slab's relaxation reaches its held middle, whose bonds changed by up to 1.4% and whose forces reach 0.5 eV/Å. So a thicker slab may give a lower work."]}, "run_times": ["r²SCAN relaxation of the crystal, in VASP (4 atoms): 196 s on 16 vCPUs (AMD EPYC).", "a search of cuts and their faces on the learned potential PET-MAD (16 atoms): 125 s on 16 vCPUs (AMD EPYC).", "r²SCAN relaxation of a slab, in VASP, 2 runs (16 atoms): 266 to 466 s each on 16 vCPUs (AMD EPYC).", "r²SCAN relaxation of a slab, from a shake, in VASP (16 atoms): 495 s on 16 vCPUs (AMD EPYC).", "a search of faces in a wider cell on the learned potential PET-MAD (64 atoms): 728 s on 16 vCPUs (AMD EPYC).", "r²SCAN relaxation of a slab, in VASP, 3 runs (64 atoms): 514 to 1,119 s each on 32 vCPUs (AMD EPYC, Intel Xeon).", "r²SCAN relaxation of a slab, from a shake, in VASP, 2 runs (64 atoms): 2,687 to 3,745 s each on 32 vCPUs (AMD EPYC).", "a search of a guest's sites on the learned potential PET-MAD (64 atoms): 300 s on 16 vCPUs (AMD EPYC).", "r²SCAN single point of the closed cell, in VASP, 5 runs (64 atoms): 88 to 711 s each on 32 vCPUs (AMD EPYC, Intel Xeon).", "r²SCAN single point of a slab, in VASP, 7 runs (64 atoms): 296 to 2,331 s each on 32 vCPUs (AMD EPYC, Intel Xeon).", "r²SCAN single point of a partly opened cut, in VASP, 12 runs (64 atoms): 334 to 890 s each on 32 vCPUs (AMD EPYC, Intel Xeon).", "PBEsol relaxation of the crystal, in VASP (4 atoms): 38 s on 16 vCPUs (AMD EPYC).", "PBEsol single point of the closed cell, in VASP, 2 runs (64 atoms): 258 to 330 s each on 32 vCPUs (AMD EPYC).", "PBEsol single point of a slab, in VASP, 4 runs (64 atoms): 474 to 577 s each on 32 vCPUs (AMD EPYC).", "PBEsol single point of a partly opened cut, in VASP, 2 runs (64 atoms): 343 to 371 s each on 32 vCPUs (Intel Xeon).", "r²SCAN+rVV10 single point of the closed cell, in VASP, 2 runs (64 atoms): 637 to 661 s each on 32 vCPUs (AMD EPYC).", "r²SCAN+rVV10 single point of a slab, in VASP, 4 runs (64 atoms): 865 to 1,007 s each on 32 vCPUs (AMD EPYC, Intel Xeon).", "r²SCAN+rVV10 single point of a partly opened cut, in VASP, 2 runs (64 atoms): 528 to 739 s each on 32 vCPUs (AMD EPYC).", "HSE06 single point of the closed cell, in VASP, 2 runs (64 atoms): 988 to 1,811 s each on 32 vCPUs (AMD EPYC, Intel Xeon).", "HSE06 single point of a slab, in VASP, 2 runs (64 atoms): 2,573 to 4,158 s each on 32 vCPUs (AMD EPYC).", "r²SCAN trial of moments, in VASP, 2 runs (64 atoms): 640 to 1,057 s each on 32 vCPUs (AMD EPYC).", "r²SCAN relaxation of the crystal with its guest, in VASP (64 atoms): 1,285 s on 32 vCPUs (AMD EPYC).", "r²SCAN relaxation of the crystal with its guest, from a shake, in VASP (64 atoms): 1,674 s on 32 vCPUs (AMD EPYC)."]}